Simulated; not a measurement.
{"series": "Local modes of N_i–N_i in wurtzite AlN, by charge", "what_changes": "the charge", "about": "These values are gathered from the members' own records, and the series may have further members that aren't given here. A pair of members is compared in the methods that have both. The methods disagree on it if two put it in opposite orders, each by more than any stated margin, and it's otherwise too close to tell if one is within that margin. Signs are counted likewise. A percentage is null where the mean size is within the margin. Agreement between methods doesn't show that they're right.", "quantities": [{"quantity": "the harmonic wavenumber of the highest local vibrational mode of the defect's light atoms and their neighbours, in cm⁻¹", "methods_and_checks": ["Plane-wave PAW DFT in VASP, by finite displacements, in cells of 64 to 224 sites. Each method relaxes the defect itself, on one fixed lattice. A mode counts as local only outside the host's phonon bands, so a defect with none may still vibrate faster than one whose mode lies in a gap between them. Another method's value is for the mode that is highest in r²SCAN, though it may not be that method's own highest. It's r²SCAN's value times their ratio, which may be from a smaller cell or fewer k-points. A small v is a vacancy. For modes of heavier atoms, r²SCAN passed a check against 45 measured lines in semiconductors, with none in an oxide. It found no mode for one. Its harmonic values of the rest were 2.0% off on average and 9% at worst, and its changes between defects in one host were 8% off, with the right sign in 269 of the 270 that were over 3%. HSE06 was about 2% off, and PBEsol and RPBE 3 to 4% too low."], "members": [{"member": "-2", "note": "In r²SCAN it lies 17% above the host's phonon bands. The light atom with the largest share is N (62%), which is nearest to N at 1.52 Å and Al at 1.77 Å.", "r²SCAN": 1049.0, "HSE06": 1093.0, "PBEsol": 1034.0, "RPBE": 1023.0}, {"member": "-1", "note": "In r²SCAN it lies 41% above the host's phonon bands. The light atom with the largest share is N (50%), which is nearest to N at 1.34 Å and Al at 1.89 Å.", "r²SCAN": 1264.0, "HSE06": 1337.0, "PBEsol": 1275.0, "RPBE": 1245.0}, {"member": "0", "note": "In r²SCAN it lies 67% above the host's phonon bands. The light atom with the largest share is N (50%), which is nearest to N at 1.25 Å and Al at 1.87 Å.", "r²SCAN": 1501.0, "HSE06": 1605.0, "PBEsol": 1493.0, "RPBE": 1466.0}, {"member": "+1", "note": "In r²SCAN it lies 45% above the host's phonon bands. The light atom with the largest share is N (52%), which is nearest to N at 1.36 Å and N at 1.40 Å.", "r²SCAN": 1306.0, "HSE06": 1353.0, "PBEsol": 1274.0, "RPBE": 1265.0}, {"member": "+2", "note": "In r²SCAN it lies 59% above the host's phonon bands. The light atom with the largest share is N (53%), which is nearest to N at 1.27 Å and N at 1.34 Å.", "r²SCAN": 1431.0, "HSE06": 1541.0, "PBEsol": 1429.0, "RPBE": 1400.0}], "agreement": {"margin": 10.0, "all methods": {"on_each_member's_sign": {"agree": 5, "disagree": 0}, "on_each_pair's_order": {"agree": 9, "disagree": 0, "too_close_to_tell": 1}}, "HSE06 against r²SCAN": {"on_each_member's_sign": {"agree": 5, "disagree": 0}, "on_each_pair's_order": {"agree": 10, "disagree": 0}, "mean_difference": 75.6, "mean_absolute_difference_as_percent_of_the_mean_size": 5.8, "mean_absolute_difference_in_changes_between_members_as_percent_of_their_mean_size": 17.6}, "PBEsol against r²SCAN": {"on_each_member's_sign": {"agree": 5, "disagree": 0}, "on_each_pair's_order": {"agree": 9, "disagree": 0, "too_close_to_tell": 1}, "mean_difference": -9.2, "mean_absolute_difference_as_percent_of_the_mean_size": 1.0, "mean_absolute_difference_in_changes_between_members_as_percent_of_their_mean_size": 9.2}, "RPBE against r²SCAN": {"on_each_member's_sign": {"agree": 5, "disagree": 0}, "on_each_pair's_order": {"agree": 10, "disagree": 0}, "mean_difference": -30.4, "mean_absolute_difference_as_percent_of_the_mean_size": 2.3, "mean_absolute_difference_in_changes_between_members_as_percent_of_their_mean_size": 4.9}}}]}